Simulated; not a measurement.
{"series": "Wet etching by F⁻, with no further water molecules: SiF₃ bound to N", "what_changes": "the group that leaves", "about": "These values are gathered from the members' own records, and the series may have further members that aren't given here. A pair of members is compared in the methods that have both. The methods disagree on it if two put it in opposite orders, each by more than any stated margin, and it's otherwise too close to tell if one is within that margin. Signs are counted likewise. A percentage is null where the mean size is within the margin. Agreement between methods doesn't show that they're right.", "quantities": [{"quantity": "the free-energy barrier at 25 °C, in kJ/mol, as the largest rise from the separate reactants, their complex or an intermediate", "methods_and_checks": ["Each cluster is a free molecule, whose name gives the bond that breaks after a dash, or as atoms 1 and 2 of its SMILES, and one step's rate isn't a film's etch rate. The functionals' values are def2-TZVPD single points by PySCF 2.15.1, in SMD water unless another continuum is named, on B3LYP-D4's structures, which a learned potential proposed, and with B3LYP-D4's vibrations. Any CCSD(T) is Psi4 1.11's DLPNO, with MP2's correction to the basis limit and ωB97M-V's solvation. The separate reactants are the cluster alone, and the etchant with its waters, each at 1 mol/L but for water, which is pure. Every method's barrier is along the path whose top is the lowest found by ωB97M-V, though it may start from a minimum beside that path, and every method's highest free energy is on that same path, which needn't be the lowest by the other methods. These calculations missed their check against measurements. ωB97M-V's barriers are 13 kJ/mol (17%) off on average for molecules in water, and order 49 of 53 clearly different pairs rightly, but its differences are about as far off as the measured ones are large. Against films' etch rates it's 27 kJ/mol (30%) off for Si, Ge and their compounds, and 44 (54%) too low for metals' oxides. It orders only 24 of 35 clear pairs of films rightly, and wrongly makes nitride faster than silica in dilute HF, and Ge slower than Si in H₂O₂.", "The continuum alone hydrates a small ion too weakly, so with few waters the separate reactants lie too high, by tens of kJ/mol where there are none, and the levels above them are too low. The barrier can still be much higher, with so little water to carry a proton or hydrate the group that leaves."], "members": [{"member": "SiF₃–NHSiH₃", "note": "Associative. Its record lists a doubt.", "ωB97M-V": 220.0, "PBE0-D3(BJ)": 218.8, "r²SCAN-D4": 213.0, "LC-ωPBE-D3(BJ)": 235.0, "CCSD(T)": 210.7, "ωB97M-V in C-PCM": 216.0}, {"member": "SiF₃–N(SiH₃)₂", "note": "Associative. Its record lists a doubt.", "ωB97M-V": 165.2, "PBE0-D3(BJ)": 161.8, "r²SCAN-D4": 154.6, "LC-ωPBE-D3(BJ)": 178.3, "CCSD(T)": 156.0, "ωB97M-V in C-PCM": 164.8}], "agreement": {"margin": 4.0, "all methods": {"on_each_member's_sign": {"agree": 2, "disagree": 0}, "on_each_pair's_order": {"agree": 1, "disagree": 0}}, "PBE0-D3(BJ) against ωB97M-V": {"on_each_member's_sign": {"agree": 2, "disagree": 0}, "on_each_pair's_order": {"agree": 1, "disagree": 0}, "mean_difference": -2.3, "mean_absolute_difference_as_percent_of_the_mean_size": 1.2, "mean_absolute_difference_in_changes_between_members_as_percent_of_their_mean_size": 4.0}, "r²SCAN-D4 against ωB97M-V": {"on_each_member's_sign": {"agree": 2, "disagree": 0}, "on_each_pair's_order": {"agree": 1, "disagree": 0}, "mean_difference": -8.8, "mean_absolute_difference_as_percent_of_the_mean_size": 4.6, "mean_absolute_difference_in_changes_between_members_as_percent_of_their_mean_size": 6.6}, "LC-ωPBE-D3(BJ) against ωB97M-V": {"on_each_member's_sign": {"agree": 2, "disagree": 0}, "on_each_pair's_order": {"agree": 1, "disagree": 0}, "mean_difference": 14.1, "mean_absolute_difference_as_percent_of_the_mean_size": 7.3, "mean_absolute_difference_in_changes_between_members_as_percent_of_their_mean_size": 3.5}, "CCSD(T) against ωB97M-V": {"on_each_member's_sign": {"agree": 2, "disagree": 0}, "on_each_pair's_order": {"agree": 1, "disagree": 0}, "mean_difference": -9.25, "mean_absolute_difference_as_percent_of_the_mean_size": 4.8, "mean_absolute_difference_in_changes_between_members_as_percent_of_their_mean_size": 0.2}, "ωB97M-V in C-PCM against ωB97M-V": {"on_each_member's_sign": {"agree": 2, "disagree": 0}, "on_each_pair's_order": {"agree": 1, "disagree": 0}, "mean_difference": -2.2, "mean_absolute_difference_as_percent_of_the_mean_size": 1.1, "mean_absolute_difference_in_changes_between_members_as_percent_of_their_mean_size": 6.6}}}, {"quantity": "the path's highest free energy above the separate reactants at 25 °C, in kJ/mol", "methods_and_checks": ["Each cluster is a free molecule, whose name gives the bond that breaks after a dash, or as atoms 1 and 2 of its SMILES, and one step's rate isn't a film's etch rate. The functionals' values are def2-TZVPD single points by PySCF 2.15.1, in SMD water unless another continuum is named, on B3LYP-D4's structures, which a learned potential proposed, and with B3LYP-D4's vibrations. Any CCSD(T) is Psi4 1.11's DLPNO, with MP2's correction to the basis limit and ωB97M-V's solvation. The separate reactants are the cluster alone, and the etchant with its waters, each at 1 mol/L but for water, which is pure. Every method's barrier is along the path whose top is the lowest found by ωB97M-V, though it may start from a minimum beside that path, and every method's highest free energy is on that same path, which needn't be the lowest by the other methods. These calculations missed their check against measurements. ωB97M-V's barriers are 13 kJ/mol (17%) off on average for molecules in water, and order 49 of 53 clearly different pairs rightly, but its differences are about as far off as the measured ones are large. Against films' etch rates it's 27 kJ/mol (30%) off for Si, Ge and their compounds, and 44 (54%) too low for metals' oxides. It orders only 24 of 35 clear pairs of films rightly, and wrongly makes nitride faster than silica in dilute HF, and Ge slower than Si in H₂O₂.", "The continuum alone hydrates a small ion too weakly, so with few waters the separate reactants lie too high, by tens of kJ/mol where there are none, and the levels above them are too low. The barrier can still be much higher, with so little water to carry a proton or hydrate the group that leaves."], "members": [{"member": "SiF₃–NHSiH₃", "ωB97M-V": 104.9, "PBE0-D3(BJ)": 107.8, "r²SCAN-D4": 91.4, "LC-ωPBE-D3(BJ)": 126.5, "CCSD(T)": 94.1, "ωB97M-V in C-PCM": 99.9}, {"member": "SiF₃–N(SiH₃)₂", "ωB97M-V": 48.4, "PBE0-D3(BJ)": 50.6, "r²SCAN-D4": 32.2, "LC-ωPBE-D3(BJ)": 69.4, "CCSD(T)": 40.0, "ωB97M-V in C-PCM": 47.9}], "agreement": {"margin": 4.0, "all methods": {"on_each_member's_sign": {"agree": 2, "disagree": 0}, "on_each_pair's_order": {"agree": 1, "disagree": 0}}, "PBE0-D3(BJ) against ωB97M-V": {"on_each_member's_sign": {"agree": 2, "disagree": 0}, "on_each_pair's_order": {"agree": 1, "disagree": 0}, "mean_difference": 2.55, "mean_absolute_difference_as_percent_of_the_mean_size": 3.3, "mean_absolute_difference_in_changes_between_members_as_percent_of_their_mean_size": 1.2}, "r²SCAN-D4 against ωB97M-V": {"on_each_member's_sign": {"agree": 2, "disagree": 0}, "on_each_pair's_order": {"agree": 1, "disagree": 0}, "mean_difference": -14.8, "mean_absolute_difference_as_percent_of_the_mean_size": 19.4, "mean_absolute_difference_in_changes_between_members_as_percent_of_their_mean_size": 4.8}, "LC-ωPBE-D3(BJ) against ωB97M-V": {"on_each_member's_sign": {"agree": 2, "disagree": 0}, "on_each_pair's_order": {"agree": 1, "disagree": 0}, "mean_difference": 21.3, "mean_absolute_difference_as_percent_of_the_mean_size": 27.8, "mean_absolute_difference_in_changes_between_members_as_percent_of_their_mean_size": 1.1}, "CCSD(T) against ωB97M-V": {"on_each_member's_sign": {"agree": 2, "disagree": 0}, "on_each_pair's_order": {"agree": 1, "disagree": 0}, "mean_difference": -9.6, "mean_absolute_difference_as_percent_of_the_mean_size": 12.5, "mean_absolute_difference_in_changes_between_members_as_percent_of_their_mean_size": 4.2}, "ωB97M-V in C-PCM against ωB97M-V": {"on_each_member's_sign": {"agree": 2, "disagree": 0}, "on_each_pair's_order": {"agree": 1, "disagree": 0}, "mean_difference": -2.75, "mean_absolute_difference_as_percent_of_the_mean_size": 3.6, "mean_absolute_difference_in_changes_between_members_as_percent_of_their_mean_size": 8.0}}}]}